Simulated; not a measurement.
{"material": "amorphous Mg₅₀Si₅₀ oxynitride with 12% N", "family": "silicate, aluminate and oxynitride glasses", "design": {"Al": 0, "Mg": 50, "Sr": 0, "La": 0, "Y": 0, "Sc": 0, "Ta": 0, "Ti": 0, "nitrogen": 12}, "nominal_atomic_percent": {"Mg": 20.7, "Si": 20.7, "O": 51.56, "N": 7.03}, "method": "One small cell of this glass, which a learned potential quenched from the melt. r²SCAN in the DFT code relaxed the atoms without spin, in a cell whose volume the potential had set, and HSE06 was run on the result. A gap lies between a cell's highest filled and lowest empty levels at Γ, so tail and defect states count. The formation energy is from the elements' crystals and O₂ and N₂ molecules, with no correction. The quench is many orders of magnitude faster than any real melt's, and the glass has no hydrogen or pores, so a deposited film may be denser or lighter. This composition may crystallise, unmix or lose nitrogen when it is really melted.", "check_against_measurements": "None of these values has been checked against measurements.", "atoms_in_the_cell": {"Mg": 17, "N": 6, "O": 42, "Si": 17}, "shows_crystalline_order": false, "formation_energy_ev_per_atom": -2.685, "r2scan_gap_ev": 3.615, "hse06_gap_ev": 4.542, "relaxation": {"converged": true, "steps": 5, "energy_change_ev": -0.068, "largest_force_left_ev_per_angstrom": 0.054}, "structure_from_the_learned_potential": {"cubic_cell_side_angstrom": 10.02, "positions_angstrom": {"Mg": [[6.696, 7.498, 4.592], [9.633, 7.416, 3.999], [1.377, 9.949, 3.003], [5.271, 2.794, 0.034], [5.064, 4.665, 4.684], [3.387, 6.666, 9.784], [0.269, 2.945, 7.256], [2.09, 1.967, 5.15], [4.457, 0.849, 7.448], [8.814, 8.285, 8.454], [9.041, 1.077, 0.531], [3.727, 7.675, 6.011], [2.919, 7.0, 3.038], [7.737, 0.961, 7.716], [7.014, 3.246, 2.721], [5.115, 4.381, 7.721], [3.744, 2.779, 2.487]], "N": [[9.076, 4.768, 9.954], [8.074, 1.318, 2.429], [5.921, 0.294, 4.064], [9.408, 7.547, 0.25], [5.46, 3.953, 1.734], [1.179, 5.541, 3.925]], "O": [[8.197, 1.665, 5.041], [3.881, 2.894, 8.186], [4.207, 6.466, 1.538], [6.043, 2.962, 4.401], [6.934, 6.223, 1.01], [1.244, 3.163, 9.117], [1.546, 3.754, 6.057], [3.4, 5.8, 5.448], [4.721, 6.209, 8.343], [6.578, 3.808, 8.927], [7.915, 8.611, 3.42], [0.686, 1.194, 6.458], [0.501, 9.998, 1.079], [6.193, 1.416, 6.647], [0.811, 8.896, 7.678], [7.455, 6.691, 7.856], [5.51, 0.924, 9.321], [1.795, 5.623, 9.787], [2.095, 8.368, 9.846], [0.863, 3.953, 1.662], [3.205, 3.622, 4.164], [6.267, 9.519, 1.477], [8.328, 6.463, 5.339], [9.002, 3.612, 3.439], [8.629, 9.479, 6.819], [6.276, 4.981, 6.255], [3.773, 8.48, 4.185], [5.871, 8.37, 9.085], [3.33, 2.487, 0.639], [3.682, 0.788, 5.591], [7.899, 9.92, 9.423], [3.248, 0.824, 3.079], [5.676, 7.795, 6.355], [3.467, 8.818, 7.605], [9.149, 5.939, 2.394], [8.785, 2.345, 8.727], [0.623, 1.589, 3.729], [0.568, 8.959, 4.929], [8.658, 4.433, 7.282], [1.316, 7.985, 2.348], [5.859, 6.034, 3.486], [2.403, 0.834, 8.743]], "Si": [[2.199, 9.258, 8.46], [7.731, 5.619, 6.555], [6.341, 9.693, 9.892], [8.169, 3.87, 8.817], [5.605, 5.641, 1.889], [0.79, 4.472, 0.092], [0.712, 8.389, 0.863], [0.145, 9.69, 6.318], [2.712, 2.376, 9.209], [6.515, 1.587, 5.082], [8.569, 6.212, 0.844], [4.173, 0.063, 4.2], [2.241, 4.727, 4.964], [5.867, 7.279, 7.884], [0.129, 4.727, 2.913], [7.12, 9.906, 2.835], [9.092, 1.941, 3.68]]}}, "structure_relaxed_by_dft": {"cubic_cell_side_angstrom": 10.02, "positions_angstrom": {"Mg": [[6.71, 7.506, 4.584], [9.664, 7.421, 3.994], [1.413, 9.977, 2.951], [5.26, 2.822, 0.042], [5.074, 4.653, 4.659], [3.386, 6.662, 9.78], [0.258, 2.948, 7.244], [2.09, 1.953, 5.147], [4.452, 0.846, 7.466], [8.798, 8.29, 8.457], [9.028, 1.093, 0.515], [3.741, 7.653, 6.008], [2.902, 7.028, 3.019], [7.744, 0.964, 7.688], [7.022, 3.274, 2.728], [5.097, 4.405, 7.72], [3.741, 2.774, 2.493]], "N": [[9.082, 4.761, 9.959], [8.066, 1.318, 2.42], [5.92, 0.278, 4.074], [9.393, 7.561, 0.255], [5.446, 3.962, 1.742], [1.203, 5.559, 3.937]], "O": [[8.203, 1.643, 5.04], [3.879, 2.912, 8.213], [4.203, 6.485, 1.535], [6.035, 2.948, 4.39], [6.939, 6.226, 1.013], [1.238, 3.139, 9.131], [1.542, 3.741, 6.051], [3.416, 5.766, 5.492], [4.733, 6.223, 8.356], [6.572, 3.821, 8.92], [7.927, 8.607, 3.406], [0.653, 1.193, 6.453], [0.495, 10.014, 1.041], [6.188, 1.419, 6.651], [0.779, 8.92, 7.719], [7.458, 6.686, 7.86], [5.502, 0.939, 9.341], [1.822, 5.594, 9.764], [2.097, 8.364, 9.859], [0.89, 3.976, 1.67], [3.215, 3.614, 4.172], [6.267, 9.508, 1.471], [8.329, 6.463, 5.338], [9.02, 3.603, 3.447], [8.607, 9.462, 6.813], [6.265, 4.977, 6.258], [3.749, 8.48, 4.193], [5.894, 8.393, 9.055], [3.316, 2.447, 0.651], [3.685, 0.779, 5.61], [7.897, 9.938, 9.419], [3.263, 0.831, 3.097], [5.679, 7.787, 6.353], [3.444, 8.774, 7.603], [9.164, 5.934, 2.389], [8.778, 2.354, 8.711], [0.624, 1.569, 3.726], [0.56, 8.948, 4.956], [8.659, 4.44, 7.273], [1.289, 8.011, 2.347], [5.858, 6.048, 3.488], [2.459, 0.824, 8.692]], "Si": [[2.196, 9.239, 8.465], [7.72, 5.618, 6.546], [6.345, 9.704, 9.89], [8.162, 3.881, 8.809], [5.598, 5.654, 1.895], [0.805, 4.461, 0.097], [0.699, 8.399, 0.861], [0.123, 9.686, 6.323], [2.71, 2.361, 9.22], [6.519, 1.581, 5.083], [8.568, 6.217, 0.848], [4.171, 0.055, 4.215], [2.257, 4.718, 4.971], [5.872, 7.281, 7.878], [0.144, 4.735, 2.928], [7.114, 9.893, 2.835], [9.095, 1.927, 3.677]]}}, "run_times": ["a learned potential's quench at 7 K/ps in LAMMPS, 4 melts to a run, 4 runs (401 atoms): 3,483 to 4,405 s each on 4 vCPUs (AMD EPYC, Intel Xeon).", "a learned potential's quench of 6 small cells in LAMMPS (82 atoms): 287 s on 4 vCPUs (AMD EPYC).", "r²SCAN relaxation, 6 runs (82 atoms): 17 to 128 s each on 16 vCPUs (AMD EPYC, Intel Xeon).", "r²SCAN single point, 6 runs (82 atoms): 5 to 15 s each on 16 vCPUs (AMD EPYC, Intel Xeon).", "HSE06 single point, 6 runs (82 atoms): 13 to 41 s each on 16 vCPUs (AMD EPYC, Intel Xeon)."]}